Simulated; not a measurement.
{"series": "Adsorption of AlMe2Cl on NHx-ended silicon nitride, beyond DFT", "what_changes": "its form and face", "about": "These values are gathered from the members' own records, and the series may have further members that aren't given here. A pair of members is compared in the methods that have both. The methods disagree on it if two put it in opposite orders, each by more than any stated margin, and it's otherwise too close to tell if one is within that margin. Signs are counted likewise. A percentage is null where the mean size is within the margin. Agreement between methods doesn't show that they're right.", "quantities": [{"quantity": "adsorption energy, in eV", "methods_and_checks": ["Plane-wave PAW DFT, with one adsorbate in a periodic slab's cell. A learned potential proposed the poses, r²SCAN+rVV10 relaxed the best, and the other functionals took its lowest structure, which they relaxed again on metals and left as it was elsewhere, so another form may be lower in them. Each value is for the lowest structure found in which the adsorbate stays whole, counted from the clean slab and the free adsorbate, and is negative for binding. A member that reacted in every start, or in effect in its lowest structure, is missing. Reactions weren't searched for and no barrier was calculated, so a member with no remark on a lower product may be only metastable too. Members can also differ in their cell, as each one's coverage shows, and unlike surfaces in their slab's thickness and in how fully they're ended. The methods beyond DFT are single points on r²SCAN+rVV10's structures. The RPA takes the whole slab and PBEsol's orbitals, and rSE adds renormalised single excitations. A CCSD(T)-corrected value is RPA+rSE's on the slab, or failing that r²SCAN+rVV10's, plus CCSD(T)'s difference from it on a capped cluster."], "members": [{"member": "β-Si₃N₄(0001) with 6.0 NH₂ and 6.0 NH per nm²", "note": "0.7 per nm²; Al bonded to the surface's N at 1.99 Å, hydrogen-bonded; counted from the monomer, though its vapour can be largely dimers; in r²SCAN+rVV10 its class is unchecked against measurements; in CCSD(T) its class is unchecked against measurements", "CCSD(T)-corrected": -1.69, "RPA+rSE": -1.69, "RPA": -1.57, "r²SCAN+rVV10": -1.78, "rev-vdW-DF2": -1.6, "RPBE-D3": -1.65, "HSE06-D3": -1.9, "ωB97M-V": -1.75}, {"member": "β-Si₃N₄(10-10) with 4.5 NH₂ and 4.5 NH per nm²", "note": "0.8 per nm²; Al bonded to the surface's N at 1.99 Å, hydrogen-bonded; counted from the monomer, though its vapour can be largely dimers; in r²SCAN+rVV10 its class is unchecked against measurements; in CCSD(T) its class is unchecked against measurements", "CCSD(T)-corrected": -1.9, "RPA+rSE": -1.88, "RPA": -1.76, "r²SCAN+rVV10": -1.97, "rev-vdW-DF2": -1.81, "RPBE-D3": -1.81, "HSE06-D3": -2.09, "ωB97M-V": -1.99}, {"member": "amorphous Si₃N₄ with 4.3 NH₂ and 4.3 NH per nm²", "note": "0.9 per nm²; Al bonded to the surface's N at 1.97 Å, hydrogen-bonded; counted from a metastable form of the clean slab; counted from the monomer, though its vapour can be largely dimers; in r²SCAN+rVV10 its class is unchecked against measurements; in CCSD(T) its class is unchecked against measurements", "CCSD(T)-corrected": -1.91, "RPA+rSE": -1.9, "RPA": -1.78, "r²SCAN+rVV10": -1.98, "rev-vdW-DF2": -1.81, "RPBE-D3": -1.81, "HSE06-D3": -2.14, "ωB97M-V": -2.0}], "agreement": {"margin": 0.05, "all methods": {"on_each_member's_sign": {"agree": 3, "disagree": 0}, "on_each_pair's_order": {"agree": 2, "disagree": 0, "too_close_to_tell": 1}}, "RPA+rSE against CCSD(T)-corrected": {"on_each_member's_sign": {"agree": 3, "disagree": 0}, "on_each_pair's_order": {"agree": 2, "disagree": 0, "too_close_to_tell": 1}, "mean_difference": 0.01, "mean_absolute_difference_as_percent_of_the_mean_size": 0.5, "mean_absolute_difference_in_changes_between_members_as_percent_of_their_mean_size": 9.1}, "RPA against CCSD(T)-corrected": {"on_each_member's_sign": {"agree": 3, "disagree": 0}, "on_each_pair's_order": {"agree": 2, "disagree": 0, "too_close_to_tell": 1}, "mean_difference": 0.13, "mean_absolute_difference_as_percent_of_the_mean_size": 7.1, "mean_absolute_difference_in_changes_between_members_as_percent_of_their_mean_size": 9.1}, "r²SCAN+rVV10 against CCSD(T)-corrected": {"on_each_member's_sign": {"agree": 3, "disagree": 0}, "on_each_pair's_order": {"agree": 2, "disagree": 0, "too_close_to_tell": 1}, "mean_difference": -0.0767, "mean_absolute_difference_as_percent_of_the_mean_size": 4.2, "mean_absolute_difference_in_changes_between_members_as_percent_of_their_mean_size": 9.1}, "rev-vdW-DF2 against CCSD(T)-corrected": {"on_each_member's_sign": {"agree": 3, "disagree": 0}, "on_each_pair's_order": {"agree": 2, "disagree": 0, "too_close_to_tell": 1}, "mean_difference": 0.0933, "mean_absolute_difference_as_percent_of_the_mean_size": 5.1, "mean_absolute_difference_in_changes_between_members_as_percent_of_their_mean_size": 4.5}, "RPBE-D3 against CCSD(T)-corrected": {"on_each_member's_sign": {"agree": 3, "disagree": 0}, "on_each_pair's_order": {"agree": 2, "disagree": 0, "too_close_to_tell": 1}, "mean_difference": 0.0767, "mean_absolute_difference_as_percent_of_the_mean_size": 4.2, "mean_absolute_difference_in_changes_between_members_as_percent_of_their_mean_size": 27.3}, "HSE06-D3 against CCSD(T)-corrected": {"on_each_member's_sign": {"agree": 3, "disagree": 0}, "on_each_pair's_order": {"agree": 2, "disagree": 0, "too_close_to_tell": 1}, "mean_difference": -0.21, "mean_absolute_difference_as_percent_of_the_mean_size": 11.5, "mean_absolute_difference_in_changes_between_members_as_percent_of_their_mean_size": 18.2}, "ωB97M-V against CCSD(T)-corrected": {"on_each_member's_sign": {"agree": 3, "disagree": 0}, "on_each_pair's_order": {"agree": 2, "disagree": 0, "too_close_to_tell": 1}, "mean_difference": -0.08, "mean_absolute_difference_as_percent_of_the_mean_size": 4.4, "mean_absolute_difference_in_changes_between_members_as_percent_of_their_mean_size": 13.6}}}]}